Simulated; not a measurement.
{"formula": "TiIr3B4", "space_group": "P6_3/m", "property": "Bader charges", "method": {"name": "r²SCAN, with Bader's analysis of the density", "program": "our DFT code", "known_error": "In our tests on over 100 crystals, our DFT code's and VASP's mean charges of an element differed by 0.01 e in the median, and by about 0.3 e at most, in perchlorates, where our DFT code's match a calculation with all the electrons."}, "notes": ["Sites are numbered by element in the order of the structure's list, and are given only where an element's atoms differ by 0.05 e or more.", "A Bader charge is not an oxidation state: in a salt it's usually smaller, and in an alloy it also counts how the atoms share the space.", "Our own script averages the atoms' charges, and gives any maximum of the density on a bond between two like atoms of a non-metal or metalloid to those atoms.", "Electrons between the atoms, as in an electride, count as an atom's unless the density has a maximum there.", "The values leave out spin–orbit coupling."], "values": {"mean_charges_e": {"Ti": 1.65, "Ir": -0.68, "B": 0.1}, "charges_of_unlike_sites_e": {"B1": -0.09, "B2": 0.16}, "mean_basin_volumes_Å3": {"Ti": 8.9, "Ir": 16.2, "B": 6.6}}, "structure": {"cell": {"a": 7.483, "c": 3.462}, "sites": [["Ti", "2c", "1/3", "2/3", 0.25], ["Ir", "6h", 0.3329, 0.0793, 0.25], ["B", "2b", 0, 0, 0], ["B", "6h", 0.4517, 0.403, 0.25]], "relaxed_in": "r²SCAN", "starting_structure": "a guess, made by putting other elements into another crystal's structure, and relaxing or resizing it with learned potentials"}, "ground_state": {"method": "r²SCAN", "program": "our DFT code", "energy_above_hull_meV_per_atom": 76, "magnetic_order": "none"}, "run_times": {"this_property": ["Our DFT code, r²SCAN single point with Bader charges (16 atoms, 686 k-points): 20 s on 16 vCPUs (AMD EPYC)."]}}